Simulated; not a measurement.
{"material": "P4₂/nmc ZrO₂(100) on Pmc2₁ AlGaN₂(100) [wurtzite (11-20)]", "family": "junctions of semiconductors and insulators", "design": {"substrate": "AlGaN2", "film": "ZrO2 P4_2/nmc", "fit": 1}, "method": "One abrupt interface between two stoichiometric slabs in vacuum, at 0 K, with the film strained to the substrate. Indices are on the axes of each space group's standard setting. Each crystal was relaxed beforehand in r²SCAN+rVV10 in VASP. The learned potential PET-MAD ranked its faces and endings, and with D3 chose the arrangement, and but for magnetic metals and some other magnets set the film's thinning and inner displacements and each slab's far face, which DFT holds as they are. r²SCAN+rVV10 in our DFT code (PAW, 480 eV, dipole correction) relaxed up to 6 Å on each side of the interface, and the same atoms of each slab alone, for up to three pairs of endings. The values are those of the pair with the highest work of separation less the cost of its two cuts, which is the potential's less what the bare slabs gain in DFT. Band edges are those of the unstrained bulk crystals in HSE06, plus any spin–orbit shift from r²SCAN in VASP, lined up by the atoms' potentials in each slab's middle, and followed to the interface along any field there.", "check_against_measurements": {"summary": "The valence offsets were compared with published measurements on 103 pairs, whatever face was measured, and the conduction offsets on 40, many of them derived from measured gaps. They were 0.91 and 0.93 eV off (root mean square). Half of the valence offsets were within 0.38 eV, but 19 missed by over 1 eV, and the worst by 3.9 eV. Sorted afterwards, those with a face that is said to be made neutral by a partly filled plane, or with a warning of a field, did no better than predicting no change, and those with a gap of over 6 eV were about 1.2 eV off. The work and the dipole are unchecked. About a fifth of the library was added after this comparison: most of its magnets, ordered alloys and semimetals, every crystal of over 24 atoms, and those with Pr, Nd or a noble gas.", "properties": {"valence offset": {"bar": "missed, with a mean error in a change of 0.92 eV, against a bar of 0.35 and 1.76 for predicting no change", "least_change_taken_as_resolved": "0.95 eV"}, "conduction offset": {"bar": "missed, with a mean error in a change of 0.70 eV, against a bar of 0.35 and 1.42 for predicting no change", "least_change_taken_as_resolved": "0.95 eV"}}}, "warnings": ["Under this face, AlGaN₂'s ordered cell has planes with unlike shares of Ga and Al, where a random alloy's are alike. So its bare levels and the values belong to this ordering and ending, and needn't be the alloy's.", "AlGaN₂ is a small ordered cell, which stands for a crystal whose mixed atoms are usually disordered. Its gap and band edges may differ from a random one's by a few tenths of an eV.", "Nothing tests how far the two crystals would react in time, or whether this interface could be grown. Other faces, endings or oxygen contents can give very different values."], "caution": "Some of these results are doubtful; see the notes after them.", "substrate": {"formula": "AlGaN2", "space_group": "Pmc2_1", "lattice_lengths_A": [3.141, 5.435, 5.088], "face": "(100)", "cells_in_the_ending": 1, "outer_planes_before_relaxing": "Al₂N₂, Ga₂N₂ at 1.6 Å", "on_the_relaxed_bare_face": "each element's outermost atom lies at a depth of 0.0 Å for N, 0.2 Å for Al and 1.5 Å for Ga", "hse06_gap_eV": 4.39, "r2scan_rvv10_gap_without_spin_orbit_coupling_eV": 3.55, "spin_orbit_coupling_included": true, "bare_ionisation_energy_eV": 6.69, "bare_electron_affinity_eV": 2.3}, "film": {"formula": "ZrO2", "space_group": "P4_2/nmc", "lattice_lengths_A": [3.596, 3.596, 5.201], "face": "(100)", "cells_in_the_ending": 1, "outer_planes_before_relaxing": "ZrO₂, ZrO₂ at 1.8 Å", "on_the_relaxed_bare_face": "each element's outermost atom lies at a depth of 0.0 Å for O and 0.3 Å for Zr", "note": "The lattice lengths are the unstrained crystal's, and the bare levels the strained film's.", "hse06_gap_eV": 5.69, "r2scan_rvv10_gap_without_spin_orbit_coupling_eV": 4.58, "spin_orbit_coupling_included": true, "bare_ionisation_energy_eV": 6.9, "bare_electron_affinity_eV": 1.21}, "fit": "3 cells of ZrO₂(100) on 2 of AlGaN₂(100), with [001] along [001], in 55.3 Å² and 195 atoms; the film is strained by +0.8% and −2.2% in the plane and +0.2% along its normal", "values": {"valence_offset_eV": -1.93, "conduction_offset_eV": -0.63, "work_of_separation_J_per_m2": 2.02, "shortest_distance_across_A": 1.78, "interface_dipole_eV": -1.72, "alignment": "staggered (type II), with the lower conduction edge in ZrO₂ and the higher valence edge in AlGaN₂"}, "standard_errors": {}, "definitions": {"valence_offset_eV": "The film's valence edge less the substrate's.", "conduction_offset_eV": "The film's conduction edge less the substrate's.", "work_of_separation_J_per_m2": "The energy to part the interface into two relaxed slabs, with the film still strained.", "shortest_distance_across_A": "The shortest distance between an atom of the substrate and one of the film.", "interface_dipole_eV": "How far joining raises the film's levels against the substrate's, from where a common vacuum level puts them."}, "search": ["the learned potential PET-MAD, with D3's dispersion, relaxed 32 placings of 2 pairs of endings, and has a work of separation of 2.10 J/m² for this one", "AlGaN₂ ends, before relaxing and in one cell of its face, in Al₂N₂, Ga₂N₂ at 1.6 Å", "ZrO₂ ends, before relaxing and in one cell of its face, in ZrO₂, ZrO₂ at 1.8 Å", "AlGaN₂'s indices are on its ordered cell's axes, and its (100) is the (11-20) face of its parent wurtzite"], "other_endings": ["in the same DFT with AlGaN₂ ending in Ga₂N₂, Al₂N₂ at 1.6 Å, which ranks 0.61 J/m² behind: valence offset −1.17 eV, conduction offset +0.14 eV, dipole −1.24 eV and work of separation 1.42 J/m², with a bare ionisation energy of 6.97 eV for AlGaN₂ and O–Ga nearest across (its joined cell's furthest atom, of O, moved 0.92 Å)"], "bonding": "shortest distance across 1.78 Å (O–Al, the film's atom first); contacts within 1.17 times their covalent radii and 0.7 Å of both atoms' shortest: O–Al 7.2 per nm² at 1.78–1.84 Å, Zr–N 7.2 per nm² at 2.25–2.88 Å", "structure": {"cell_A": [[5.088, 0.0, 0.0], [0.0, 10.87, 0.0], [0.0, 0.0, 50.4]], "symbols": "Ga Ga N N Al Al N N Ga Ga N N Al Al N N Ga Ga N N Al Al N N Ga Ga N N Al Al N N Ga Ga N N Al Al N N Ga Ga N N Al Al N N Ga Ga N N Al Al N N Ga Ga N N Al Al N N Ga Ga N N Al Al N N Ga Ga N N Al Al N N Ga Ga N N Al Al N N Ga Ga N N Al Al N N Zr O O Zr O O Zr O O Zr O O Zr O O Zr O O Zr O O Zr O O Zr O O Zr O O Zr O O Zr O O Zr O O Zr O O Zr O O Zr O O Zr O O Zr O O Zr O O Zr O O Zr O O Zr O O Zr O O Zr O O Zr O O Zr O O Zr O O Zr O O Zr O O Zr O O Zr O O Zr O O Zr O O", "substrate_atoms": 96, "positions_from_the_learned_potential_A": [[4.97, 4.7, 6.7], [2.42, 0.74, 6.7], [3.16, 4.48, 6.52], [0.62, 0.95, 6.52], [2.54, 3.6, 8.03], [0.0, 1.84, 8.03], [0.66, 3.59, 8.05], [3.2, 1.85, 8.05], [5.08, 4.53, 9.65], [2.54, 0.91, 9.65], [3.12, 4.48, 9.63], [0.58, 0.95, 9.63], [2.54, 3.62, 11.2], [5.09, 1.82, 11.2], [0.65, 3.58, 11.2], [3.19, 1.85, 11.2], [5.09, 4.52, 12.77], [2.54, 0.92, 12.77], [3.12, 4.49, 12.77], [0.58, 0.94, 12.77], [2.54, 3.62, 14.34], [5.09, 1.82, 14.34], [0.66, 3.58, 14.34], [3.2, 1.85, 14.34], [5.09, 4.52, 15.91], [2.54, 0.92, 15.91], [3.12, 4.49, 15.91], [0.58, 0.94, 15.91], [2.54, 3.62, 17.48], [5.09, 1.82, 17.48], [0.66, 3.58, 17.48], [3.2, 1.85, 17.48], [5.09, 4.52, 19.04], [2.55, 0.91, 19.07], [3.13, 4.49, 19.04], [0.59, 0.93, 19.02], [2.54, 3.6, 20.61], [0.01, 1.82, 20.57], [0.65, 3.59, 20.59], [3.21, 1.82, 20.65], [5.06, 4.54, 22.19], [2.59, 0.9, 22.31], [3.12, 4.5, 22.14], [0.64, 0.9, 22.07], [2.41, 3.65, 23.68], [0.07, 1.87, 23.5], [0.6, 3.57, 23.66], [3.3, 2.0, 23.75], [4.97, 10.13, 6.7], [2.42, 6.17, 6.7], [3.16, 9.92, 6.52], [0.62, 6.38, 6.52], [2.54, 9.03, 8.03], [0.0, 7.27, 8.03], [0.66, 9.02, 8.05], [3.2, 7.28, 8.05], [5.08, 9.96, 9.65], [2.54, 6.34, 9.65], [3.12, 9.92, 9.63], [0.58, 6.39, 9.63], [2.54, 9.05, 11.2], [5.09, 7.25, 11.2], [0.65, 9.02, 11.2], [3.19, 7.29, 11.2], [5.09, 9.95, 12.77], [2.54, 6.35, 12.77], [3.12, 9.93, 12.77], [0.58, 6.38, 12.77], [2.54, 9.05, 14.34], [5.09, 7.25, 14.34], [0.66, 9.02, 14.34], [3.2, 7.29, 14.34], [5.09, 9.95, 15.91], [2.54, 6.35, 15.91], [3.12, 9.93, 15.91], [0.58, 6.38, 15.91], [2.54, 9.05, 17.48], [5.09, 7.25, 17.48], [0.66, 9.02, 17.48], [3.2, 7.29, 17.48], [0.0, 9.96, 19.05], [2.55, 6.35, 19.06], [3.13, 9.92, 19.08], [0.59, 6.38, 19.03], [2.55, 9.06, 20.68], [0.01, 7.26, 20.58], [0.65, 9.02, 20.63], [3.21, 7.3, 20.62], [5.08, 9.97, 22.18], [2.57, 6.31, 22.18], [3.11, 9.87, 22.36], [0.63, 6.4, 22.13], [2.43, 8.76, 23.9], [0.03, 7.39, 23.59], [0.58, 9.17, 23.82], [3.29, 7.09, 23.77], [3.91, 2.65, 43.57], [2.79, 4.46, 43.88], [0.13, 4.46, 43.83], [1.4, 4.46, 42.25], [2.58, 2.65, 42.02], [0.06, 2.65, 42.0], [4.21, 2.65, 40.1], [3.26, 4.46, 40.1], [0.71, 4.46, 40.23], [1.72, 4.46, 38.39], [2.75, 2.65, 38.4], [0.21, 2.65, 38.39], [4.26, 2.65, 36.59], [3.23, 4.46, 36.59], [0.68, 4.45, 36.59], [1.72, 4.46, 34.79], [2.75, 2.65, 34.79], [0.21, 2.65, 34.79], [4.26, 2.65, 32.99], [3.23, 4.46, 32.99], [0.68, 4.45, 32.99], [1.72, 4.46, 31.19], [2.75, 2.65, 31.19], [0.21, 2.65, 31.19], [4.26, 2.71, 29.39], [3.21, 4.51, 29.42], [0.66, 4.43, 29.32], [1.57, 4.53, 27.49], [2.75, 2.82, 27.56], [0.21, 2.29, 27.62], [4.06, 2.58, 25.85], [2.83, 4.31, 25.33], [0.01, 4.38, 26.31], [3.91, 6.27, 43.57], [2.79, 8.08, 43.88], [0.13, 8.09, 43.83], [1.4, 8.08, 42.25], [2.58, 6.27, 42.02], [0.06, 6.27, 42.0], [4.21, 6.27, 40.1], [3.26, 8.09, 40.1], [0.71, 8.09, 40.23], [1.72, 8.08, 38.39], [2.75, 6.27, 38.4], [0.21, 6.27, 38.39], [4.26, 6.27, 36.59], [3.23, 8.08, 36.59], [0.68, 8.08, 36.59], [1.72, 8.08, 34.79], [2.75, 6.27, 34.79], [0.21, 6.27, 34.79], [4.26, 6.27, 32.99], [3.23, 8.08, 32.99], [0.68, 8.08, 32.99], [1.72, 8.08, 31.19], [2.75, 6.27, 31.19], [0.21, 6.27, 31.19], [4.27, 6.26, 29.42], [3.15, 7.95, 29.34], [0.63, 8.24, 29.41], [1.73, 8.13, 27.63], [2.71, 6.27, 27.34], [0.17, 6.53, 27.65], [4.04, 6.05, 25.76], [2.93, 8.92, 25.64], [0.62, 6.91, 25.19], [3.91, 9.9, 43.57], [2.79, 0.84, 43.88], [0.13, 0.84, 43.83], [1.4, 0.84, 42.25], [2.58, 9.9, 42.02], [0.06, 9.9, 42.0], [4.21, 9.9, 40.1], [3.26, 0.84, 40.1], [0.71, 0.84, 40.23], [1.72, 0.84, 38.39], [2.75, 9.9, 38.4], [0.21, 9.9, 38.39], [4.26, 9.89, 36.59], [3.23, 0.83, 36.59], [0.68, 0.83, 36.59], [1.72, 0.84, 34.79], [2.75, 9.9, 34.79], [0.21, 9.9, 34.79], [4.26, 9.89, 32.99], [3.23, 0.83, 32.99], [0.68, 0.83, 32.99], [1.72, 0.84, 31.19], [2.75, 9.9, 31.19], [0.21, 9.9, 31.19], [4.25, 9.9, 29.39], [3.18, 0.97, 29.38], [0.62, 0.66, 29.44], [1.82, 0.89, 27.71], [2.61, 9.88, 28.11], [0.27, 9.79, 27.29], [4.56, 10.17, 25.54], [3.22, 0.7, 26.24], [0.42, 1.11, 25.14]], "relaxed_positions_A": [[4.97, 4.7, 6.7], [2.42, 0.74, 6.7], [3.16, 4.48, 6.52], [0.62, 0.95, 6.52], [2.54, 3.6, 8.03], [0.0, 1.84, 8.03], [0.66, 3.59, 8.05], [3.2, 1.85, 8.05], [5.08, 4.53, 9.65], [2.54, 0.91, 9.65], [3.12, 4.48, 9.63], [0.58, 0.95, 9.63], [2.54, 3.62, 11.2], [5.09, 1.82, 11.2], [0.65, 3.58, 11.2], [3.19, 1.85, 11.2], [5.09, 4.52, 12.77], [2.54, 0.92, 12.77], [3.12, 4.49, 12.77], [0.58, 0.94, 12.77], [2.54, 3.62, 14.34], [5.09, 1.82, 14.34], [0.66, 3.58, 14.34], [3.2, 1.85, 14.34], [5.09, 4.52, 15.91], [2.54, 0.92, 15.91], [3.12, 4.49, 15.91], [0.58, 0.94, 15.91], [2.54, 3.62, 17.48], [5.09, 1.82, 17.48], [0.66, 3.58, 17.48], [3.2, 1.85, 17.48], [5.08, 4.52, 19.04], [2.55, 0.91, 19.07], [3.13, 4.49, 19.05], [0.59, 0.93, 19.03], [2.53, 3.59, 20.61], [0.0, 1.82, 20.57], [0.64, 3.59, 20.6], [3.2, 1.81, 20.66], [5.05, 4.53, 22.2], [2.58, 0.9, 22.31], [3.1, 4.49, 22.15], [0.63, 0.9, 22.08], [2.39, 3.66, 23.68], [0.05, 1.87, 23.5], [0.58, 3.58, 23.69], [3.28, 2.0, 23.77], [4.97, 10.13, 6.7], [2.42, 6.17, 6.7], [3.16, 9.92, 6.52], [0.62, 6.38, 6.52], [2.54, 9.03, 8.03], [0.0, 7.27, 8.03], [0.66, 9.02, 8.05], [3.2, 7.28, 8.05], [5.08, 9.96, 9.65], [2.54, 6.34, 9.65], [3.12, 9.92, 9.63], [0.58, 6.39, 9.63], [2.54, 9.05, 11.2], [5.09, 7.25, 11.2], [0.65, 9.02, 11.2], [3.19, 7.29, 11.2], [5.09, 9.95, 12.77], [2.54, 6.35, 12.77], [3.12, 9.93, 12.77], [0.58, 6.38, 12.77], [2.54, 9.05, 14.34], [5.09, 7.25, 14.34], [0.66, 9.02, 14.34], [3.2, 7.29, 14.34], [5.09, 9.95, 15.91], [2.54, 6.35, 15.91], [3.12, 9.93, 15.91], [0.58, 6.38, 15.91], [2.54, 9.05, 17.48], [5.09, 7.25, 17.48], [0.66, 9.02, 17.48], [3.2, 7.29, 17.48], [0.0, 9.95, 19.05], [2.54, 6.35, 19.06], [3.13, 9.92, 19.09], [0.59, 6.38, 19.03], [2.55, 9.06, 20.69], [0.01, 7.25, 20.58], [0.66, 9.02, 20.64], [3.21, 7.3, 20.62], [5.08, 9.96, 22.19], [2.56, 6.31, 22.18], [3.11, 9.86, 22.39], [0.62, 6.4, 22.13], [2.43, 8.74, 23.91], [0.03, 7.39, 23.58], [0.58, 9.16, 23.84], [3.3, 7.07, 23.79], [3.91, 2.65, 43.58], [2.79, 4.46, 43.89], [0.13, 4.47, 43.84], [1.4, 4.46, 42.26], [2.58, 2.65, 42.03], [0.06, 2.65, 42.01], [4.21, 2.65, 40.1], [3.26, 4.47, 40.11], [0.71, 4.47, 40.24], [1.72, 4.46, 38.4], [2.75, 2.65, 38.4], [0.21, 2.65, 38.4], [4.26, 2.65, 36.6], [3.23, 4.46, 36.6], [0.68, 4.46, 36.6], [1.72, 4.46, 34.8], [2.75, 2.65, 34.8], [0.21, 2.65, 34.8], [4.26, 2.65, 33.0], [3.23, 4.46, 33.0], [0.68, 4.46, 33.0], [1.72, 4.46, 31.2], [2.75, 2.65, 31.2], [0.21, 2.65, 31.2], [4.26, 2.72, 29.38], [3.22, 4.51, 29.44], [0.67, 4.43, 29.32], [1.55, 4.54, 27.46], [2.75, 2.83, 27.58], [0.22, 2.29, 27.61], [4.05, 2.58, 25.85], [2.8, 4.32, 25.35], [-0.02, 4.39, 26.32], [3.91, 6.28, 43.58], [2.79, 8.09, 43.89], [0.13, 8.09, 43.84], [1.4, 8.09, 42.26], [2.58, 6.28, 42.03], [0.06, 6.28, 42.01], [4.21, 6.28, 40.1], [3.26, 8.09, 40.11], [0.71, 8.09, 40.24], [1.72, 8.09, 38.4], [2.75, 6.28, 38.4], [0.21, 6.28, 38.4], [4.26, 6.27, 36.6], [3.23, 8.08, 36.6], [0.68, 8.08, 36.6], [1.72, 8.09, 34.8], [2.75, 6.28, 34.8], [0.21, 6.28, 34.8], [4.26, 6.27, 33.0], [3.23, 8.08, 33.0], [0.68, 8.08, 33.0], [1.72, 8.09, 31.2], [2.75, 6.28, 31.2], [0.21, 6.28, 31.2], [4.28, 6.26, 29.41], [3.16, 7.95, 29.36], [0.64, 8.24, 29.41], [1.75, 8.13, 27.65], [2.74, 6.27, 27.37], [0.21, 6.53, 27.66], [4.02, 6.07, 25.75], [2.94, 8.9, 25.66], [0.62, 6.88, 25.18], [3.91, 9.9, 43.58], [2.79, 0.84, 43.89], [0.13, 0.84, 43.84], [1.4, 0.84, 42.26], [2.58, 9.9, 42.03], [0.06, 9.9, 42.01], [4.21, 9.9, 40.1], [3.26, 0.84, 40.11], [0.71, 0.84, 40.24], [1.72, 0.84, 38.4], [2.75, 9.9, 38.4], [0.21, 9.9, 38.4], [4.26, 9.9, 36.6], [3.23, 0.84, 36.6], [0.68, 0.83, 36.6], [1.72, 0.84, 34.8], [2.75, 9.9, 34.8], [0.21, 9.9, 34.8], [4.26, 9.9, 33.0], [3.23, 0.84, 33.0], [0.68, 0.83, 33.0], [1.72, 0.84, 31.2], [2.75, 9.9, 31.2], [0.21, 9.9, 31.2], [4.26, 9.9, 29.39], [3.19, 0.96, 29.39], [0.63, 0.67, 29.45], [1.83, 0.88, 27.71], [2.64, 9.88, 28.11], [0.29, 9.8, 27.29], [4.57, 10.16, 25.53], [3.21, 0.69, 26.23], [0.41, 1.1, 25.13]], "largest_force_eV_per_A": 0.016}, "notes_on_the_results": {"warnings": ["The joined cell has rearranged, moving an atom of O in ZrO₂ by 1.4 Å, and another search could end elsewhere.", "The crystals have begun to react or mix, and the values include that. These atoms have lost at least half of their shortest bonds to their own crystal, and are bonded to the other: 1 O of ZrO₂ (from Zr to Al)."]}, "run_times": ["structure search with the learned potential PET-MAD and D3 (195 atoms): 802 s on 16 vCPUs (AMD EPYC).", "r²SCAN+rVV10 potentials and edges of a bulk crystal in our DFT code, 2 runs (6 to 8 atoms): 4 to 5 s each on 16 vCPUs (AMD EPYC).", "HSE06 band edges of a bulk crystal in our DFT code, 2 runs (6 to 8 atoms): 6 to 7 s each on 16 vCPUs (AMD EPYC).", "r²SCAN+rVV10 relaxation of a slab in our DFT code, 5 runs (96 to 195 atoms): 55 to 593 s each on 16 vCPUs (AMD EPYC).", "r²SCAN+rVV10 single point of a slab in our DFT code, 5 runs (96 to 195 atoms): 36 to 156 s each on 16 vCPUs (AMD EPYC, Intel Xeon)."]}